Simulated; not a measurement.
{"reaction": "SiCl(CH3)3 + cyclo[NHSiH2NHSiH2] → Si(CH3)3(NHSiH2NHSiH2Cl)", "site": "cyclo[NHSiH2NHSiH2] stands for a silazane ring of two Si. The surface is silicon nitride.", "what": "Exchange, which opens the ring. It breaks Si–Cl and Si–N, and makes Si–N and Si–Cl.", "about": "In area-selective deposition, unwanted growth often starts at a few sites or flaws of the surface that should stay bare. This is one first reaction at such a site, of a precursor, a fragment of one, an inhibitor, a co-reactant or a by-product. The second reactant is a small molecule that stands for one site of a surface, and its other groups only cap the bonds that would go on into the solid. It's free in the gas, so it lacks the solid's stiffness, crowding and neighbouring sites, and a cap that bends round and binds can set a value or a trend. Each molecule is taken as a monomer, though some dimerise, as many of Al's do. The entropies and rates are those of two free molecules, so they don't give a chance of sticking to a surface. The reaction was listed by rule, so the same pair may react faster in another way, and its molecules may never have been made. A complex may be held by a cap, and needn't be the lowest. Formulas show which atoms were joined at the start, and no multiple bonds.", "method": {"program": "PySCF 2.15.1, in Gaussian basis sets with density fitting. Elements beyond Kr have scalar-relativistic core potentials, and lighter ones no relativity.", "search": "The learned potential OrbMol-v2 searched each molecule's shapes, conformers and spins. It sought the path from random guesses with the bonds half made, and by drawing the free molecules together, and followed each saddle down on both sides. Isomers of one complex are taken to interconvert freely.", "structures": "The lowest few forms of each molecule and the lowest path's saddles were relaxed in ωB97X-D3(BJ), in def2-TZVP with def2-SVP on C and H. So were that path's intermediates, and the reactants' complex and the deepest one where the potential binds them by over 34 kJ/mol, in one whole spin. That functional also gave the harmonic vibrations (by finite differences), the dipoles, the Mayer bond orders and the Hirshfeld charges, whose free atoms are spherical, spin-restricted Hartree–Fock ones.", "energies": "Single points on those structures in def2-TZVPD, with no counterpoise correction. ωB97M-V is the main method, and each molecule has the spin that is lowest in it. Open shells are unrestricted, and so is a singlet saddle, pair's complex or molecule with a partly filled d shell, where ωB97X-D3(BJ) finds that lower. Those states were tested for stability only in that functional, from which the others start. The d⁰ molecules of Cr, Ru and Os were tested too, unless a doubt says otherwise, but are taken as open shells only where all four functionals prefer that by 8 kJ/mol or more, since exact exchange favours it. Other singlet molecules are restricted and untested. r²SCAN has no exact exchange, and usually puts barriers too low. Spin–orbit coupling is left out, but for the levels of free O, OH and halogen atoms, which are from separate first-order PBE0 runs in our DFT code.", "CCSD(T)": "On restricted Hartree–Fock orbitals with a frozen core, in def2-TZVPP, plus MP2's change on going to def2-QZVPP. It isn't extrapolated to a complete basis. Transition metals' outer s and p shells, and the d shells of Ga to Br and In to I, are correlated in these valence bases with no counterpoise correction, which overbinds their saddles and complexes (by up to 26 kJ/mol, or 39%, in a few tests in MP2).", "thermal_terms": "Ideal gases at 1 bar, of rigid rotors with unscaled harmonic vibrations, each in one conformer. The entropy of modes under about 100 cm⁻¹ is damped by Grimme's formula. All the methods share these terms.", "rates": "Transition-state theory from the free reactants over each saddle, with Eckart's tunnelling. That is in series with their meeting, as hard spheres 5 Å across, and with the products' parting, by detailed balance with such a meeting (or for a single product, with its falling apart at kT/h). They're forward rates, in the limit of high pressure, with any complex in a steady state. An error of 10 kJ/mol changes one eightfold at 300 °C. The shared entropies' error can be tenfold too, and isn't in the spread."}, "known_errors": ["Against measurements on small molecules, ωB97M-V missed three of our five marks. Its reaction enthalpies are off by 7 kJ/mol on average (8%) in 27 cases with no transition metal, which passed, and by 20 (24%) in 14 with one, which missed. Its 16 rates of abstraction are off threefold on average, which passed. Its 12 other rates are off twentyfold, and their changes between like cases by 106%, which missed. The worst are its only two of transition metals: Ti(NMe2)4 with NH3 is ten million times too slow, for no known reason, and Fe(CO)4 with H2, which changes spin, 20,000 times too fast. Its 20 activation energies are off by 7 kJ/mol (42%), which missed. In that order CCSD(T), which lacks that Ti case, is off by 6%, 16%, elevenfold, eightfold and 21%. Four more cases have no calculated rate. Nearly all the rates are of silanes and germanes, and none is of Mo, W, Ru, Rh or Ir, nor of an exchange between centres, a silylation, an addition to an oxo or a transfer of O.", "In 47 random cases with a rate, most of them small, a separate search from other random starts gave one over ten times higher in 1 (2%), by 300,000 times, and over ten times lower in 2.", "DFT refines only the potential's lowest saddle for a stage, unless that fails. ", "No site's model was checked against a measurement on a surface. So a small difference between two sites may be chance."], "molecules": {"SiCl(CH3)3": {"spin": "singlet", "reacting_bonds": ["Si–Cl 2.08 Å, order 1.09"], "charges_e": ["Si +0.39"], "dipole_D": 2.32, "symmetry_number": 3}, "cyclo[NHSiH2NHSiH2]": {"spin": "singlet", "reacting_bonds": ["Si–N 1.73 Å, order 1.05"], "charges_e": ["Si +0.42"], "dipole_D": 0.0, "symmetry_number": 4}, "Si(CH3)3(NHSiH2NHSiH2Cl)": {"spin": "singlet", "reacting_bonds": ["Si–N 1.75 Å, order 1.01", "Si–Cl 2.07 Å, order 1.09"], "charges_e": ["Si +0.42", "Si +0.39"], "dipole_D": 1.18, "symmetry_number": 1}}, "the_parted_bond_in_the_product": "Si–Cl 4.23 Å, order 0.00", "reaction_enthalpy_at_298_K_kJ_mol": {"ωB97M-V": -95.0, "PW6B95-D3(BJ)": -88.1, "PBE0-D3(BJ)": -96.4, "r²SCAN-D4": -95.7, "CCSD(T)": -95.6, "range": "8.3 kJ/mol, 9% of their mean size", "signs": "agree"}, "of_which_zero_point_kJ_mol": 5.9, "reaction_entropy_at_298_K_J_mol_K": -146.7, "ωB97M-V_reaction_free_energy_at_1_bar_kJ_mol": {"100 °C": -39.1, "200 °C": -22.7, "300 °C": -6.3, "400 °C": 10.1}, "paths": [{"whole_spin": "singlet", "tries": 176, "path": "The lowest found. A lower one may exist.", "stages": [{"saddle_between": "the reactants' complex and the product, by descents on the potential, whose saddle is like this one", "imaginary_mode_cm-1": "146i", "enthalpy_over_the_free_reactants_at_298_K_kJ_mol": {"ωB97M-V": 85.8, "PW6B95-D3(BJ)": 81.9, "PBE0-D3(BJ)": 81.0, "r²SCAN-D4": 87.4, "CCSD(T)": 92.9, "range": "11.9 kJ/mol, 14% of their mean size", "signs": "agree"}, "of_which_zero_point_kJ_mol": 10.4, "entropy_at_298_K_J_mol_K": -187.9, "parting": ["Si–Cl 2.43 Å, order 0.61", "Si–N 1.82 Å, order 0.82"], "forming": ["Si–N 2.01 Å, order 0.65", "Si–Cl 2.65 Å, order 0.34"], "charge_on_the_first_reactants_atoms_e": -0.12, "structure_Å": "C 0.00 0.00 0.00; H 0.43 -0.48 0.89; H 0.25 1.07 0.04; H 0.47 -0.42 -0.90; Si -1.87 -0.26 0.01; C -2.12 -2.10 -0.22; H -1.55 -2.62 0.56; H -3.16 -2.45 -0.16; H -1.71 -2.42 -1.19; C -2.21 0.33 1.78; H -1.41 0.00 2.46; H -3.17 -0.01 2.20; H -2.21 1.44 1.81; Cl -1.77 0.66 -2.23; N -5.67 -0.91 -1.28; H -6.39 -1.52 -1.61; Si -4.24 -0.27 -2.11; H -4.61 0.83 -3.02; H -3.57 -1.41 -2.76; N -3.74 0.29 -0.45; H -3.70 1.31 -0.42; Si -5.23 -0.40 0.28; H -6.03 0.67 0.93; H -4.95 -1.46 1.28"}]}], "rates": {"°C": [100, 200, 300, 400], "log10_rate_constant_cm3_per_molecule_and_s": {"ωB97M-V": [-28.3, -25.6, -23.8, -22.6], "PW6B95-D3(BJ)": [-27.7, -25.2, -23.5, -22.3], "PBE0-D3(BJ)": [-27.6, -25.1, -23.4, -22.2], "r²SCAN-D4": [-28.5, -25.8, -24.0, -22.7], "CCSD(T)": [-29.3, -26.4, -24.5, -23.1], "range": [1.7, 1.3, 1.1, 0.9]}, "ωB97M-V_log10_chance_per_collision": [-18.8, -16.1, -14.4, -13.2], "ωB97M-V_limited_at_300_°C_by": "a saddle", "ωB97M-V_tunnelling_factor_at_the_highest_saddle": [1.0, 1.0, 1.0, 1.0]}, "doubts": ["Some of these results are doubtful; see the notes after them."], "notes_on_the_results": {"doubts": ["cyclo[NHSiH2NHSiH2] has an imaginary mode, of 164i cm⁻¹, which is counted as real. A lower structure may lie near."]}, "run_times": ["search over shapes, conformers and spins, with the learned potential OrbMol-v2, 3 runs (10 to 24 atoms): 28 to 129 s each on 4 vCPUs (AMD EPYC).", "ωB97X-D3(BJ) relaxations and vibrations, and single points in four functionals, in PySCF, 2 runs (10 to 14 atoms): 187 to 279 s each on 8 vCPUs (AMD EPYC, Intel Xeon).", "ωB97X-D3(BJ) relaxations and vibrations, and single points in four functionals, in PySCF (24 atoms): 1,917 s on 16 vCPUs (Intel Xeon).", "search for a reaction's path, with the learned potential OrbMol-v2, 2 runs (24 atoms): 821 to 1,481 s each on 16 vCPUs (AMD EPYC, Intel Xeon).", "ωB97X-D3(BJ) saddle search and vibrations, and single points in four functionals, in PySCF (24 atoms): 1,757 s on 16 vCPUs (AMD EPYC).", "CCSD(T) in a triple-zeta basis, and MP2 in that and a quadruple-zeta one, in PySCF, 2 runs (24 atoms): 4,433 to 8,315 s each on 32 vCPUs (AMD EPYC, Intel Xeon).", "CCSD(T) in a triple-zeta basis, and MP2 in that and a quadruple-zeta one, in PySCF (14 atoms): 504 s on 16 vCPUs (AMD EPYC).", "CCSD(T) in a triple-zeta basis, and MP2 in that and a quadruple-zeta one, in PySCF (10 atoms): 264 s on 8 vCPUs (AMD EPYC)."]}